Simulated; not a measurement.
{"material": "P6₃/mmc Sc₂O₂S(0001) on Fm-3m PbSe(100)", "family": "junctions of semiconductors and insulators", "design": {"substrate": "PbSe", "film": "Sc2O2S", "fit": 1}, "method": "One abrupt interface between two stoichiometric slabs in vacuum, at 0 K, with the film strained to the substrate. Indices are on the axes of each space group's standard setting. Each crystal was relaxed beforehand in r²SCAN+rVV10 in VASP. The learned potential PET-MAD ranked its faces and endings, and with D3 chose the arrangement, and but for magnetic metals and some other magnets set the film's thinning and inner displacements and each slab's far face, which DFT holds as they are. r²SCAN+rVV10 in our DFT code (PAW, 480 eV, dipole correction) relaxed up to 6 Å on each side of the interface, and the same atoms of each slab alone, for up to three pairs of endings. The values are those of the pair with the highest work of separation less the cost of its two cuts, which is the potential's less what the bare slabs gain in DFT. Band edges are those of the unstrained bulk crystals in HSE06, plus any spin–orbit shift, lined up by the atoms' potentials in each slab's middle, and followed to the interface along any field there. The spin–orbit shifts of PbSe are HSE06's own, on that build. They're how far the whole zone's edges move, against the mean potential, when the coupling is turned on.", "check_against_measurements": {"summary": "The valence offsets were compared with published measurements on 103 pairs, whatever face was measured, and the conduction offsets on 40, many of them derived from measured gaps. They were 0.91 and 0.93 eV off (root mean square). Half of the valence offsets were within 0.38 eV, but 19 missed by over 1 eV, and the worst by 3.9 eV. Sorted afterwards, those with a face that is said to be made neutral by a partly filled plane, or with a warning of a field, did no better than predicting no change, and those with a gap of over 6 eV were about 1.2 eV off. The work and the dipole are unchecked. About a fifth of the library was added after this comparison: most of its magnets, ordered alloys and semimetals, every crystal of over 24 atoms, and those with Pr, Nd or a noble gas.", "properties": {"valence offset": {"bar": "missed, with a mean error in a change of 0.92 eV, against a bar of 0.35 and 1.76 for predicting no change", "least_change_taken_as_resolved": "0.95 eV"}, "conduction offset": {"bar": "missed, with a mean error in a change of 0.70 eV, against a bar of 0.35 and 1.42 for predicting no change", "least_change_taken_as_resolved": "0.95 eV"}}}, "known_limit": "Our DFT code often warns that a k-mesh, which is shifted off Γ, lacks the crystal's symmetry. For 107 bulk crystals with that warning, the HSE06 gaps were within 0.1 eV of VASP's. Its effect on the slabs is untested.", "warnings": ["Nothing tests how far the two crystals would react in time, or whether this interface could be grown. Other faces, endings or oxygen contents can give very different values."], "caution": "Some of these results are doubtful; see the notes after them.", "substrate": {"formula": "PbSe", "space_group": "Fm-3m", "lattice_lengths_A": [6.145, 6.145, 6.145], "face": "(100)", "cells_in_the_ending": 1, "outer_planes_before_relaxing": "PbSe, PbSe at 3.1 Å", "on_the_relaxed_bare_face": "each element's outermost atom lies at a depth of 0.0 Å for Se and 0.1 Å for Pb", "hse06_gap_eV": 0.15, "r2scan_rvv10_gap_without_spin_orbit_coupling_eV": 0.57, "spin_orbit_coupling_included": true, "bare_ionisation_energy_eV": 4.52, "bare_electron_affinity_eV": 4.37}, "film": {"formula": "Sc2O2S", "space_group": "P6_3/mmc", "lattice_lengths_A": [3.527, 3.527, 12.538], "face": "(0001)", "cells_in_the_ending": 1, "outer_planes_before_relaxing": "O, Sc at 0.5 Å, S at 2.3 Å", "on_the_relaxed_bare_face": "each element's outermost atom lies at a depth of 0.0 Å for O, 0.5 Å for Sc and 2.3 Å for S", "note": "The lattice lengths are the unstrained crystal's, and the bare levels the strained film's.", "hse06_gap_eV": 3.24, "r2scan_rvv10_gap_without_spin_orbit_coupling_eV": 2.39, "spin_orbit_coupling_included": false, "bare_ionisation_energy_eV": 5.9, "bare_electron_affinity_eV": 2.66}, "fit": "5 cells of Sc₂O₂S(0001) on 3 of PbSe(100), with [1-100] along [001], in 56.6 Å² and 123 atoms; the film is strained by +4.5% and +0.6% in the plane and −1.7% along its normal", "values": {"valence_offset_eV": -1.34, "conduction_offset_eV": 1.75, "work_of_separation_J_per_m2": 0.48, "shortest_distance_across_A": 2.67, "interface_dipole_eV": 0.04, "alignment": "straddling (type I), with the lower conduction edge in PbSe and the higher valence edge in PbSe"}, "standard_errors": {}, "definitions": {"valence_offset_eV": "The film's valence edge less the substrate's.", "conduction_offset_eV": "The film's conduction edge less the substrate's.", "work_of_separation_J_per_m2": "The energy to part the interface into two relaxed slabs, with the film still strained.", "shortest_distance_across_A": "The shortest distance between an atom of the substrate and one of the film.", "interface_dipole_eV": "How far joining raises the film's levels against the substrate's, from where a common vacuum level puts them."}, "search": ["the learned potential PET-MAD, with D3's dispersion, relaxed 32 placings, and has a work of separation of 0.56 J/m² for this one", "PbSe ends, before relaxing and in one cell of its face, in PbSe, PbSe at 3.1 Å", "Sc₂O₂S ends, before relaxing and in one cell of its face, in O, Sc at 0.5 Å, S at 2.3 Å"], "other_endings": [], "bonding": "shortest distance across 2.67 Å (O–Pb, the film's atom first); contacts within 1.17 times their covalent radii and 0.7 Å of both atoms' shortest: Sc–Se 3.5 per nm² at 3.04–3.15 Å, Sc–Pb 1.8 per nm² at 3.45 Å", "structure": {"cell_A": [[4.345, 4.345, 0.0], [-8.69, 4.345, 0.0], [0.0, 0.0, 56.0]], "symbols": "Pb Se Pb Se Pb Se Pb Se Pb Se Pb Se Pb Se Pb Se Pb Se Pb Se Pb Se Pb Se Pb Se Pb Se Pb Se Pb Se Pb Se Pb Se Pb Se Pb Se Pb Se Pb Se Pb Se Pb Se O Sc S Sc O O Sc S Sc O O Sc S Sc O O Sc S Sc O O Sc S Sc O O Sc S Sc O O Sc S Sc O O Sc S Sc O O Sc S Sc O O Sc S Sc O O Sc S Sc O O Sc S Sc O O Sc S Sc O O Sc S Sc O O Sc S Sc O", "substrate_atoms": 48, "positions_from_the_learned_potential_A": [[-2.18, 6.52, 7.48], [-4.35, 4.34, 7.46], [-4.35, 4.34, 10.36], [-2.18, 6.51, 10.37], [-2.17, 6.52, 13.57], [-4.35, 4.35, 13.57], [-4.35, 4.35, 16.64], [-2.17, 6.52, 16.64], [-2.17, 6.52, 19.71], [-4.35, 4.35, 19.71], [-4.35, 4.35, 22.78], [-2.17, 6.52, 22.78], [-2.16, 6.46, 25.94], [-4.35, 4.32, 25.9], [-4.19, 4.39, 28.97], [-2.17, 6.44, 28.91], [2.17, 2.17, 7.48], [-4.35, 8.68, 7.46], [4.34, 4.34, 10.36], [2.17, 2.17, 10.37], [2.17, 2.17, 13.57], [0.0, 0.0, 13.57], [0.0, 0.0, 16.64], [2.17, 2.17, 16.64], [2.17, 2.17, 19.71], [0.0, 0.0, 19.71], [0.0, 0.0, 22.78], [2.17, 2.17, 22.78], [2.13, 2.14, 25.98], [-4.39, 8.63, 26.0], [0.07, 0.09, 28.88], [2.08, 2.1, 28.82], [-2.18, 2.17, 7.48], [-0.0, 4.34, 7.46], [-0.0, 4.34, 10.36], [-2.18, 2.17, 10.37], [-2.17, 2.17, 13.57], [0.0, 4.35, 13.57], [0.0, 4.35, 16.64], [-2.17, 2.17, 16.64], [-2.17, 2.17, 19.71], [0.0, 4.35, 19.71], [0.0, 4.35, 22.78], [-2.17, 2.17, 22.78], [-2.21, 2.18, 25.92], [-0.0, 4.34, 25.86], [0.07, 4.47, 28.97], [-2.22, 2.18, 28.94], [-0.71, 1.67, 48.54], [-2.74, 2.25, 48.0], [2.18, 4.55, 46.23], [-2.74, 2.24, 44.46], [-0.72, 1.65, 43.96], [-2.71, 2.26, 42.36], [-0.7, 1.67, 41.86], [2.21, 4.57, 40.08], [-0.69, 1.67, 38.31], [-2.71, 2.26, 37.81], [-0.72, 1.66, 36.19], [-2.74, 2.25, 35.7], [2.16, 4.58, 33.94], [-2.68, 2.21, 32.01], [-0.62, 1.6, 31.66], [-3.32, 4.28, 48.54], [-5.34, 4.85, 48.0], [-4.77, 2.81, 46.23], [-5.34, 4.85, 44.46], [-3.33, 4.26, 43.96], [-5.32, 4.87, 42.36], [-3.3, 4.28, 41.86], [-4.75, 2.84, 40.08], [-3.3, 4.28, 38.31], [-5.32, 4.87, 37.81], [-3.32, 4.25, 36.19], [-5.33, 4.85, 35.73], [-4.76, 2.78, 33.85], [-5.39, 4.89, 32.28], [-3.42, 4.35, 31.51], [0.16, 5.14, 48.54], [-1.87, 5.72, 48.0], [-1.29, 3.68, 46.23], [-1.87, 5.72, 44.46], [0.15, 5.13, 43.96], [-1.84, 5.74, 42.36], [0.17, 5.15, 41.86], [-1.27, 3.71, 40.08], [0.17, 5.15, 38.31], [-1.84, 5.74, 37.81], [0.14, 5.13, 36.19], [-1.86, 5.71, 35.7], [-1.32, 3.69, 33.84], [-1.95, 5.81, 32.06], [0.21, 5.05, 31.48], [-5.92, 6.88, 48.54], [0.74, 3.12, 48.0], [-7.38, 5.42, 46.23], [0.74, 3.11, 44.46], [-5.93, 6.86, 43.96], [0.76, 3.13, 42.36], [-5.91, 6.89, 41.86], [-7.35, 5.44, 40.08], [-5.91, 6.89, 38.31], [0.76, 3.13, 37.81], [-5.92, 6.87, 36.2], [0.74, 3.12, 35.73], [-7.38, 5.43, 34.01], [0.78, 3.07, 32.24], [-5.89, 6.89, 31.77], [-6.79, 3.41, 48.54], [-4.48, 8.33, 48.0], [-3.9, 6.29, 46.23], [-4.47, 8.32, 44.46], [-2.46, 7.73, 43.96], [-4.45, 8.35, 42.36], [-6.78, 3.41, 41.86], [-3.88, 6.31, 40.08], [-6.78, 3.41, 38.31], [-4.45, 8.35, 37.81], [-2.44, 7.73, 36.2], [-4.47, 8.33, 35.74], [-3.88, 6.27, 33.96], [-4.48, 8.33, 32.32], [-6.85, 3.5, 31.7]], "relaxed_positions_A": [[-2.18, 6.52, 7.48], [-4.35, 4.34, 7.46], [-4.35, 4.34, 10.36], [-2.18, 6.51, 10.37], [-2.17, 6.52, 13.57], [-4.35, 4.35, 13.57], [-4.35, 4.35, 16.64], [-2.17, 6.52, 16.64], [-2.17, 6.52, 19.71], [-4.35, 4.35, 19.71], [-4.35, 4.35, 22.78], [-2.17, 6.52, 22.78], [-2.16, 6.47, 25.91], [-4.35, 4.32, 25.91], [-4.21, 4.37, 28.91], [-2.18, 6.41, 28.94], [2.17, 2.17, 7.48], [-4.35, 8.68, 7.46], [4.34, 4.34, 10.36], [2.17, 2.17, 10.37], [2.17, 2.17, 13.57], [0.0, 0.0, 13.57], [0.0, 0.0, 16.64], [2.17, 2.17, 16.64], [2.17, 2.17, 19.71], [0.0, 0.0, 19.71], [0.0, 0.0, 22.78], [2.17, 2.17, 22.78], [2.14, 2.14, 25.94], [-4.4, 8.63, 25.99], [0.07, 0.08, 28.87], [2.06, 2.09, 28.82], [-2.18, 2.17, 7.48], [-0.0, 4.34, 7.46], [-0.0, 4.34, 10.36], [-2.18, 2.17, 10.37], [-2.17, 2.17, 13.57], [0.0, 4.35, 13.57], [0.0, 4.35, 16.64], [-2.17, 2.17, 16.64], [-2.17, 2.17, 19.71], [0.0, 4.35, 19.71], [0.0, 4.35, 22.78], [-2.17, 2.17, 22.78], [-2.2, 2.17, 25.88], [-0.01, 4.34, 25.87], [0.06, 4.45, 28.92], [-2.24, 2.17, 28.97], [-0.7, 1.69, 48.53], [-2.73, 2.26, 47.99], [2.19, 4.57, 46.22], [-2.72, 2.26, 44.45], [-0.71, 1.67, 43.95], [-2.7, 2.28, 42.35], [-0.69, 1.69, 41.85], [2.22, 4.59, 40.07], [-0.68, 1.69, 38.3], [-2.7, 2.28, 37.8], [-0.71, 1.68, 36.2], [-2.73, 2.26, 35.68], [2.18, 4.6, 33.94], [-2.67, 2.22, 31.98], [-0.61, 1.62, 31.66], [-3.31, 4.29, 48.53], [-5.33, 4.87, 47.99], [-4.76, 2.83, 46.22], [-5.33, 4.86, 44.45], [-3.32, 4.27, 43.95], [-5.31, 4.89, 42.35], [-3.29, 4.3, 41.85], [-4.74, 2.85, 40.07], [-3.29, 4.3, 38.3], [-5.31, 4.89, 37.8], [-3.31, 4.27, 36.19], [-5.32, 4.86, 35.71], [-4.75, 2.8, 33.86], [-5.37, 4.91, 32.25], [-3.4, 4.35, 31.53], [0.17, 5.16, 48.53], [-1.86, 5.74, 47.99], [-1.28, 3.7, 46.22], [-1.86, 5.73, 44.45], [0.16, 5.14, 43.95], [-1.83, 5.76, 42.35], [0.18, 5.17, 41.85], [-1.26, 3.72, 40.07], [0.19, 5.17, 38.3], [-1.83, 5.76, 37.8], [0.15, 5.14, 36.19], [-1.85, 5.73, 35.68], [-1.31, 3.7, 33.85], [-1.93, 5.81, 32.02], [0.21, 5.07, 31.5], [-5.91, 6.9, 48.53], [0.75, 3.13, 47.99], [-7.37, 5.44, 46.22], [0.75, 3.13, 44.45], [-5.92, 6.88, 43.95], [0.77, 3.15, 42.35], [-5.9, 6.9, 41.85], [-7.34, 5.46, 40.07], [-5.9, 6.91, 38.3], [0.78, 3.15, 37.8], [-5.91, 6.89, 36.2], [0.75, 3.14, 35.71], [-7.36, 5.46, 34.01], [0.79, 3.08, 32.21], [-5.87, 6.91, 31.77], [-6.78, 3.42, 48.53], [-4.46, 8.35, 47.99], [-3.89, 6.31, 46.22], [-4.46, 8.34, 44.45], [-2.45, 7.75, 43.95], [-4.44, 8.36, 42.35], [-6.77, 3.43, 41.85], [-3.87, 6.33, 40.07], [-6.77, 3.43, 38.3], [-4.44, 8.37, 37.8], [-2.43, 7.75, 36.2], [-4.46, 8.35, 35.72], [-3.86, 6.3, 33.96], [-4.46, 8.35, 32.29], [-6.83, 3.51, 31.7]], "largest_force_eV_per_A": 0.031}, "notes_on_the_results": {"warnings": ["Spin–orbit coupling may close or invert PbSe's gap, so its edges may be out by a few tenths of an eV.", "The comparison with measurements had no search of the whole zone, and took every spin–orbit shift from r²SCAN, so it doesn't test how the edges of PbSe are found here."]}, "run_times": ["structure search with the learned potential PET-MAD and D3 (123 atoms): 141 s on 16 vCPUs (AMD EPYC).", "r²SCAN+rVV10 potentials and edges of a bulk crystal in our DFT code, 2 runs (2 to 10 atoms): 4 to 7 s each on 16 vCPUs (AMD EPYC, Intel Xeon).", "HSE06 band edges of a bulk crystal in our DFT code, 2 runs (2 to 10 atoms): 6 to 10 s each on 16 vCPUs (AMD EPYC).", "r²SCAN+rVV10 relaxation of a slab in our DFT code, 3 runs (48 to 123 atoms): 38 to 473 s each on 16 vCPUs (AMD EPYC, Intel Xeon).", "r²SCAN+rVV10 single point of a slab in our DFT code, 3 runs (48 to 123 atoms): 16 to 152 s each on 16 vCPUs (AMD EPYC, Intel Xeon).", "HSE06 band edges of PbSe, at listed points and over the zone, in our DFT code (2 atoms): 9 s on 16 vCPUs (Intel Xeon).", "HSE06 band edges of PbSe over the zone, without and with spin–orbit coupling, each started from r²SCAN, in our DFT code (2 atoms): 41 s on 16 vCPUs (Intel Xeon).", "HSE06 band edges of Sc₂O₂S, at listed points and over the zone, in our DFT code (10 atoms): 13 s on 16 vCPUs (AMD EPYC)."]}